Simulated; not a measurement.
{"film": "amorphous Sn–Zn oxide (Sn:Zn = 1:1)", "defect": "an oxygen vacancy", "series": "Oxygen vacancies in amorphous Sn–Zn oxide (Sn:Zn = 1:1), from site to site", "method": "Plane-wave PAW DFT in our DFT code, at the one k-point (¼, ¼, ¼) and at the film's own fixed lattice. r²SCAN found the structures, with the middle of a smooth cutoff at 330 eV in the searches and then at 540 eV. HSE06, DD-PBE0 and HISS are single points at those structures, at 510 eV. DD-PBE0 has 1/ε∞ = 0.263 of exact exchange, by the film's calculated ε∞, and HISS is a double range-separated hybrid. An even number of electrons was relaxed without spin, and then tested for a lower magnetic state in r²SCAN, but in the hybrids only at saddles with a narrow gap. \"HSE06, relaxed\" is no single point, but has each structure converged again in HSE06. At each charge DFT relaxed starting structures about the site, and for a full shell that stayed there a learned potential proposed more. The lowest form at the site was taken, which needn't be the lowest in the cell. Where hops were searched, it then settled, step by step, into any lower minimum that it reaches with its electrons kept, either over less than 0.2 eV or, if that minimum is no hop away, by a way no higher than its lowest hop. Values are for the settled form unless they say otherwise. A vacancy lies at that O site of the perfect film which is left over when all O are matched to those by the least movement, so it can move while trapped electrons stay on some of the same metals. An ionised one often settles at another site, and its main level then includes that move. Annealing, which wasn't done, would let an ionised one find lower sites and the glass close up further about it, and so raise its levels. Where no other start held two electrons, some moved metals or an O by 1 to 3 Å to make room for them, and how fast such a form arises is unknown. A hop moves an O or H by over 1.5 Å to another site, or changes what an H is bonded to. It keeps any trapped electrons at every minimum and saddle on its way, and in r²SCAN has a barrier back of at least 0.15 eV. Its barrier is r²SCAN's highest saddle over the start, with no zero-point energy or correction for images. Where it has several, those within 0.1 eV of that one were tested too, and some lower ones, as where its prefactor is large. Its rate adds the waiting time over any of them that lengthens the wait by a quarter or more in some method. An untested one may still be the slowest. A rate is along that one way, and counts no time in any minimum but the start. A hop's end may fall further. A single hop may be undone, so these aren't the activation energies of diffusion. Climbing-image nudged elastic bands (NEBs) ran towards the likeliest neighbouring minima. A saddle was sought at each hump, and any that converged was relaxed down both sides, until saddles, or NEBs with no hump, joined the two ends, or a few rounds had run. The lowest hops found are given, with each sort of end in turn. Rates are from harmonic transition-state theory with quantum modes and no thermal expansion, times Skodje and Truhlar's tunnelling factor for a parabolic barrier. A prefactor is one saddle's rate divided by exp(−barrier/kT), so it includes the zero-point energy, which the barrier leaves out. Every method's rate has r²SCAN's prefactor, in which any other mode within 15 cm⁻¹ of zero counts as 15. The modes are the whole cell's, at the lower cutoff. Structures and charges are r²SCAN's. A metal counts as bonded to O and to H within 2.6 and 2.35 Å for Sn and 2.5 and 2.25 Å for Zn. A bond to O is broken or made if it passes that by 0.15 Å on both sides. Coordinates are in Å from the O, the vacant site, the H or the middle of two H.", "film's_making": "The film is modelled by 6 cubic and periodic cells of 155 atoms, with no surface and no hydrogen of their own. They're fully oxidised (Sn at +4, Zn at +2), so no cation dopes them, and they have no carriers. A learned potential cooled each from a melt, at 30 K/ps from 1,900 to 700 K, at no pressure. Its cations began mixed at random, and cells so small can't show whether they would separate. r²SCAN relaxed the cells to zero pressure, though a cube keeps a shear stress, mostly of 1 to 2 GPa, and aged them: it put a vacancy (neutral, and +2) or a proton at each O, or a hydride beside each metal atom, relaxed, undid that and relaxed again, and kept forms that were over 0.04 eV lower with no O–O or metal–metal bond. A wider search can still find lower ones. A sputtered or ALD film isn't made so, and its structure may differ.", "known_errors": "A random sample of defects was repeated, across some tens of amorphous oxides of In or Sn with various other cations. At the same structures, 55 r²SCAN barriers differed in VASP by 0.04 eV (root mean square; 5% of their mean). Against the RPA at the same structures, 227 barriers differed by 14% of their mean in r²SCAN, 8% in HSE06, 7% in DD-PBE0 and 18% in HISS (root mean squares). On average r²SCAN's were 7% lower, and HISS's 7% higher. The following tests are of the same methods in amorphous In–Ga–Zn oxides, and not in this film. At 34 sites r²SCAN's search was repeated with twice the effort and another seed. Of their 50 lowest barriers, 37 stayed within 0.05 eV. The rest moved by a median of 24%, and three several-fold, mostly as the defect began in another form. At the full cutoff and with opposite finite differences, 12 hops' r²SCAN prefactors moved by 0.08 of a decade (root mean square; 20%), but the harmonic approximation itself wasn't tested. Converged again in cells eight times as large, in r²SCAN at the lower cutoff, 61 barriers moved by 0.10 eV (root mean square; 12% of their mean), and most where the defect rearranges the film widely. Nine more had saddles whose filled level lay over r²SCAN's conduction edge or within 0.3 eV of it, and at least four of those ionised. Even with their electrons kept at the defect, the nine fell by 25% on average (17% in HSE06 at those structures), and two by over 75%. ", "lab_check": "Nothing that this method gives for defects in this film has been checked against measurements. Against six measured amorphous oxides with Sn or Mg, HSE06's gaps were on average 31% too narrow, and HISS's and DD-PBE0's 12 and 15% off (root mean squares). What follows is of the same method in oxides of In, Ga and Zn alone. We found no measured barrier or rate that is known to be this defect's, so these values are unchecked. Models of films' anneals and transistors' drift that were built on like calculations have missed their tests against measurements.", "cell": {"atoms": "Sn31 Zn31 O93", "side_Å": 12.39, "film's_density_g/cm³": 6.2}, "site": "cell 6, site 93 (SnZn3), an O that was chosen at random, apart from its cell's others", "charges": [{"charge": "+2", "start": {"vacant_O_site_in_the_perfect_film,_which_isn't_the_chosen_one": {"its_metals_(and_how_many_O_each_has)": "Zn at 1.96 Å (5 O), Sn at 2.07 Å (6 O), Sn at 2.11 Å (6 O)", "Bader_charge_e": -1.31, "electron's_potential_energy_over_the_mean_at_O_eV": 0.35}}, "search": "20 relaxations at neighbouring places, 59 NEBs and 62 saddles", "hops": [{"hop": "the vacancy moves", "saddles_on_the_way": 1, "film's_change": {"furthest_move": "O by 1.97 Å", "move_over_0.5_Å": "4 O and 2 Zn", "bonds_broken": "1 Sn–O and 4 Zn–O", "bonds_made": "4 Zn–O"}, "saddle": {"its_unstable_mode_moves_most": "O", "moving_O's_metals": "Sn at 1.97 Å (5 O), Sn at 2.02 Å (5 O)", "atoms_within_3.5_Å_of_the_moving_O_xyz": "O 0.00 0.00 0.00; Sn -1.82 0.33 -0.66; Sn 1.26 0.64 1.44; Zn -0.79 -1.79 1.56; O -1.69 -1.84 -0.52; O 2.76 -0.09 0.39; O 0.09 2.26 1.69; O 0.69 -0.91 2.62; O -1.60 2.34 -0.54; O 0.58 -2.89 0.74; O 1.45 -2.13 -1.65; Zn 2.38 -1.98 0.11; Zn 1.48 1.24 -2.61; Sn -0.18 -3.11 -1.14; Zn 0.38 3.33 -0.09; O -3.44 -0.09 0.45", "imaginary_wavenumber_cm⁻¹": 121}, "end": {"metals_about_the_emptied_site": "Sn2Zn"}, "end_over_the_start_eV": {"r²SCAN": -0.06, "HSE06": -0.11, "DD-PBE0": -0.11, "HISS": -0.09, "HSE06, relaxed": -0.11}, "barrier_eV": {"r²SCAN": 0.42, "HSE06": 0.42, "DD-PBE0": 0.42, "HISS": 0.44, "HSE06, relaxed": 0.41}, "barrier's_range_across_methods": {"eV": 0.03, "percent_of_their_mean": 7}, "zero-point_change_eV": -0.02, "rates": {"100 °C": {"prefactor_THz": 20.0, "log10_of_the_rate_per_second": {"r²SCAN": 7.6, "HSE06": 7.7, "DD-PBE0": 7.7, "HISS": 7.3, "HSE06, relaxed": 7.7}, "range_in_decades": 0.4}, "250 °C": {"prefactor_THz": 19.0, "log10_of_the_rate_per_second": {"r²SCAN": 9.2, "HSE06": 9.3, "DD-PBE0": 9.3, "HISS": 9.0, "HSE06, relaxed": 9.3}, "range_in_decades": 0.3}, "400 °C": {"prefactor_THz": 19.0, "log10_of_the_rate_per_second": {"r²SCAN": 10.1, "HSE06": 10.2, "DD-PBE0": 10.2, "HISS": 10.0, "HSE06, relaxed": 10.2}, "range_in_decades": 0.2}}}, {"hop": "the vacancy moves", "saddles_on_the_way": 3, "film's_change": {"furthest_move": "O by 2.80 Å", "move_over_0.5_Å": "5 O, 1 Sn and 2 Zn", "bonds_broken": "5 Sn–O and 5 Zn–O", "bonds_made": "4 Sn–O and 6 Zn–O"}, "saddle": {"its_unstable_mode_moves_most": "O", "moving_O's_metals": "Zn at 1.89 Å (4 O), Sn at 1.98 Å (6 O), Sn at 2.13 Å (6 O)", "atoms_within_3.5_Å_of_the_moving_O_xyz": "O 0.00 0.00 0.00; Zn -1.29 0.49 1.29; Sn 0.98 -0.72 -1.56; Sn 1.58 1.13 0.88; O -0.05 2.20 1.44; O 1.96 1.27 -1.27; O 2.50 -0.60 0.77; O -1.22 -0.92 -2.32; O -2.31 1.61 0.03; Zn -1.95 0.91 -1.88; O 0.64 -2.65 -1.03", "imaginary_wavenumber_cm⁻¹": 70}, "end": {"metals_about_the_emptied_site": "SnZn2"}, "end_over_the_start_eV": {"r²SCAN": -0.95, "HSE06": -1.04, "DD-PBE0": -1.04, "HISS": -1.06, "HSE06, relaxed": -1.05}, "barrier_eV": {"r²SCAN": 0.79, "HSE06": 0.84, "DD-PBE0": 0.84, "HISS": 0.82, "HSE06, relaxed": 0.82}, "barrier's_range_across_methods": {"eV": 0.05, "percent_of_their_mean": 6}, "zero-point_change_eV": 0.03, "rates": {"100 °C": {"prefactor_THz": 3.0, "log10_of_the_rate_per_second": {"r²SCAN": 1.8, "HSE06": 1.2, "DD-PBE0": 1.2, "HISS": 1.4, "HSE06, relaxed": 1.4}, "range_in_decades": 0.7}, "250 °C": {"prefactor_THz": 3.8, "log10_of_the_rate_per_second": {"r²SCAN": 5.0, "HSE06": 4.5, "DD-PBE0": 4.5, "HISS": 4.7, "HSE06, relaxed": 4.7}, "range_in_decades": 0.5}, "400 °C": {"prefactor_THz": 4.1, "log10_of_the_rate_per_second": {"r²SCAN": 6.7, "HSE06": 6.3, "DD-PBE0": 6.3, "HISS": 6.5, "HSE06, relaxed": 6.5}, "range_in_decades": 0.4}}}, {"hop": "the vacancy moves", "saddles_on_the_way": 3, "at_the_highest": "a rearrangement on the way", "film's_change": {"furthest_move": "O by 1.75 Å", "move_over_0.5_Å": "5 O, 1 Sn and 3 Zn", "bonds_broken": "3 Sn–O and 3 Zn–O", "bonds_made": "3 Sn–O and 6 Zn–O"}, "saddle": {"its_unstable_mode_moves_most": "O", "moving_O's_metals": "Zn at 1.91 Å (4 O), Zn at 1.93 Å (4 O), Zn at 2.06 Å (5 O)", "atoms_within_3.5_Å_of_the_moving_O_xyz": "O 0.00 0.00 0.00; Zn -1.76 0.66 0.32; Zn -0.22 -1.88 0.40; Zn 1.71 0.56 -1.00; Sn -0.84 0.15 -2.64; O 2.78 -0.09 0.49; Zn 1.85 -0.03 2.18; O -1.37 2.57 -0.04; O 1.06 -0.04 -2.76; O -0.77 -2.51 -1.36; O -2.46 0.58 -1.61; O 1.68 2.52 -1.09; O 1.44 -2.73 1.00; Sn 0.51 3.35 0.26; O -1.51 -2.54 1.72; O -3.17 -0.07 1.35", "imaginary_wavenumber_cm⁻¹": 144}, "end": {"metals_about_the_emptied_site": "SnZn3"}, "end_over_the_start_eV": {"r²SCAN": 0.45, "HSE06": 0.47, "DD-PBE0": 0.48, "HISS": 0.59, "HSE06, relaxed": 0.46}, "barrier_eV": {"r²SCAN": 0.81, "HSE06": 0.89, "DD-PBE0": 0.91, "HISS": 1.01, "HSE06, relaxed": 0.87}, "barrier's_range_across_methods": {"eV": 0.2, "percent_of_their_mean": 22}, "zero-point_change_eV": -0.01, "other_saddles_that_slow_it": [{"over_r²SCAN's_highest_eV": {"r²SCAN": -0.11, "HSE06": -0.26, "DD-PBE0": -0.28, "HISS": -0.45}, "imaginary_wavenumber_cm⁻¹": 63, "zero-point_change_eV": 0.02, "prefactor_THz": {"100 °C": 9.0, "250 °C": 11.0, "400 °C": 12.0}}], "rates": {"100 °C": {"prefactor_THz": 24.0, "log10_of_the_rate_per_second": {"r²SCAN": 2.5, "HSE06": 1.3, "DD-PBE0": 1.1, "HISS": -0.2, "HSE06, relaxed": 1.6}, "range_in_decades": 2.7}, "250 °C": {"prefactor_THz": 24.0, "log10_of_the_rate_per_second": {"r²SCAN": 5.6, "HSE06": 4.8, "DD-PBE0": 4.6, "HISS": 3.7, "HSE06, relaxed": 5.0}, "range_in_decades": 1.9}, "400 °C": {"prefactor_THz": 24.0, "log10_of_the_rate_per_second": {"r²SCAN": 7.3, "HSE06": 6.7, "DD-PBE0": 6.6, "HISS": 5.9, "HSE06, relaxed": 6.9}, "range_in_decades": 1.4}}, "notes": ["Its rates count the other saddle given too, while the barrier and the prefactor beside them are those of r²SCAN's highest alone. A height over it is from single points at both saddles, as the search left them, with spin tested only at a narrow gap. Relaxed HSE06 takes HSE06's."]}]}, {"charge": "0", "start": {"vacant_O_site_in_the_perfect_film": {"its_metals_(and_how_many_O_each_has)": "Zn at 1.94 Å (5 O), Zn at 2.01 Å (5 O), Sn at 2.01 Å (6 O), Zn at 2.41 Å (5 O)", "Bader_charge_e": -1.27, "electron's_potential_energy_over_the_mean_at_O_eV": 0.34}, "trapped_electrons": {"of_the_highest_filled_level": "Sn with 3 O has 17% (and gains 1.07 e)"}}, "search": "14 relaxations at neighbouring places, 23 NEBs and 24 saddles", "ionising": "It can give electrons to the conduction band. In r²SCAN the lowest such way found has its top 0.89 eV over the start. That is only an upper bound, and has no rate, since the band lies well over its true edge at this k-point. That way is lower than any hop that was found at this charge, so in r²SCAN it would probably ionise first.", "hops": [{"hop": "the vacancy moves", "saddles_on_the_way": 2, "film's_change": {"furthest_move": "O by 2.17 Å", "move_over_0.5_Å": "7 O and 4 Zn", "bonds_broken": "4 Sn–O and 6 Zn–O", "bonds_made": "3 Sn–O and 9 Zn–O"}, "saddle": {"its_unstable_mode_moves_most": "O", "moving_O's_metals": "Zn at 1.96 Å (4 O), Sn at 1.99 Å (5 O)", "atoms_within_3.5_Å_of_the_moving_O_xyz": "O 0.00 0.00 0.00; Zn -0.67 -0.72 1.69; Sn 1.11 1.65 -0.12; Sn 0.38 -2.52 -0.68; Zn -2.54 -0.40 -0.78; O -2.48 -0.02 1.24; Zn -0.42 0.06 -2.75; O 1.12 1.38 -2.20; O -2.16 1.68 -0.97; O 2.12 -2.08 0.37; Sn -2.19 2.01 1.05; O 3.00 1.02 0.00; O 1.32 2.16 2.03; O 0.24 -2.20 2.52; Zn 3.20 -0.87 -0.70", "imaginary_wavenumber_cm⁻¹": 157}, "end": {"trapped_electrons": {"of_the_highest_filled_level": "Sn with 4 O has 20% (and gains 0.87 e), Sn with 5 O has 6% (and gains 0.31 e)", "closest_of_those_metals": "Sn–Sn at 3.11 Å, against 3.65 in the perfect film"}, "metals_about_the_emptied_site": "Sn2Zn"}, "end_over_the_start_eV": {"r²SCAN": 0.08, "HSE06": 0.06, "DD-PBE0": 0.06, "HISS": 0.13, "HSE06, relaxed": 0.07}, "barrier_eV": {"r²SCAN": 1.48, "HSE06": 1.71, "DD-PBE0": 1.8, "HISS": 2.23, "HSE06, relaxed": 1.73}, "barrier's_range_across_methods": {"eV": 0.75, "percent_of_their_mean": 42}, "zero-point_change_eV": -0.11, "rates": {"100 °C": {"prefactor_THz": 1100.0, "log10_of_the_rate_per_second": {"DD-PBE0": -9.2, "HISS": -15.1, "HSE06, relaxed": -8.3}, "range_in_decades": 6.8}, "250 °C": {"prefactor_THz": 750.0, "log10_of_the_rate_per_second": {"DD-PBE0": -2.4, "HISS": -6.7, "HSE06, relaxed": -1.8}, "range_in_decades": 4.9}, "400 °C": {"prefactor_THz": 620.0, "log10_of_the_rate_per_second": {"DD-PBE0": 1.3, "HISS": -1.9, "HSE06, relaxed": 1.8}, "range_in_decades": 3.8}}, "notes": ["At the saddle, in r²SCAN and HSE06, the highest filled level lies over the conduction edge or within 0.3 eV of it, so in a larger cell the band may take its electrons."]}], "notes": ["The search went on past any minimum in which its electrons stayed on the same two metals, or in the same lone pair of a Sn, Sb or Ge, and counted that as its own site."]}], "note_on_the_runs": "A run of rough relaxations has up to four, with the time of all and the steps of the longest.", "run_times": ["rough r²SCAN relaxations of a search, in our DFT code, 11 runs (154 atoms): 100 to 984 s each on 4 vCPUs (AMD EPYC, Intel Xeon).", "rough r²SCAN bands, with their saddles and descents, in our DFT code, 82 runs (154 atoms): 142 to 4,034 s each on 4 vCPUs (AMD EPYC, Intel Xeon).", "r²SCAN saddle search and single point, in our DFT code, 5 runs (154 atoms): 252 to 730 s each on 8 vCPUs (AMD EPYC, Intel Xeon).", "single points in HSE06, DD-PBE0, HISS, with the search for lower states, in our DFT code, 8 runs (154 atoms): 36 to 119 s each on one H100.", "HSE06 saddle search and single point, in our DFT code, 4 runs (154 atoms): 27 to 37 s each on one H100.", "r²SCAN relaxation and single point, in our DFT code, 4 runs (154 atoms): 293 to 628 s each on 8 vCPUs (Intel Xeon).", "HSE06 relaxation and single point, in our DFT code, 4 runs (154 atoms): 21 to 33 s each on one H100.", "the whole cell's rough r²SCAN force constants, by finite differences, in our DFT code, 7 runs (154 atoms): 126 to 159 s each on one H100.", "single points in r²SCAN, HSE06, DD-PBE0, HISS, with the search for lower states, in our DFT code, 2 runs (154 atoms): 37 to 43 s each on one H100."]}